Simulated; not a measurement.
{"material": "amorphous As₁₆Si₈Te₇₆", "family": "chalcogenide glasses", "design": {"Ge": 0, "As": 16, "Sb": 0, "Si": 8, "Ga": 0, "chalcogens": {"Te": 100}}, "nominal_atomic_percent": {"As": 16, "Si": 8, "Te": 76.0}, "method": "One small cell of this glass, which a learned potential quenched from the melt. r²SCAN-D3 in the DFT code relaxed the atoms without spin, in a cell whose volume the potential had set, and HSE06 was run on the result. A gap lies between a cell's highest filled and lowest empty levels at Γ. The gap without tail states leaves about four orbitals per hundred atoms out of each band. The formation energy is from the elements' crystals, with no correction. The quench is many orders of magnitude faster than any real melt's, and the glass has no hydrogen or pores, so a deposited film may be denser or lighter. This composition may crystallise or unmix when it is really melted. In tests r²SCAN-D3 lowered the potential's resting cells by 20 to 75 meV/atom, so the potential's structures are approximate.", "check_against_measurements": "None of these values has been checked against measurements.", "atoms_in_the_cell": {"As": 12, "Si": 6, "Te": 59}, "shows_crystalline_order": false, "formation_energy_ev_per_atom": 0.088, "r2scan_gap_ev": 0.643, "r2scan_gap_without_tail_states_ev": 1.029, "hse06_gap_ev": 0.963, "hse06_gap_without_tail_states_ev": 1.38, "relaxation": {"converged": true, "steps": 21, "energy_change_ev": -2.799, "largest_force_left_ev_per_angstrom": 0.039}, "structure_from_the_learned_potential": {"cubic_cell_side_angstrom": 13.876, "positions_angstrom": {"As": [[12.569, 2.529, 11.491], [2.344, 2.224, 10.845], [11.795, 8.196, 9.432], [1.728, 11.912, 0.446], [6.322, 11.692, 6.96], [9.31, 5.582, 9.314], [9.076, 13.331, 3.662], [5.726, 0.835, 1.975], [8.943, 5.749, 1.164], [5.518, 5.866, 2.266], [5.333, 7.92, 0.826], [10.678, 0.816, 0.857]], "Si": [[2.844, 10.145, 7.378], [6.962, 0.54, 3.997], [4.75, 12.501, 1.986], [12.548, 1.377, 2.251], [13.606, 0.733, 12.693], [8.804, 1.615, 10.267]], "Te": [[2.458, 12.191, 2.973], [8.326, 12.114, 1.443], [12.492, 5.636, 6.873], [12.435, 10.206, 6.631], [3.777, 4.807, 9.132], [4.367, 2.018, 9.134], [10.808, 3.074, 13.342], [7.088, 11.944, 11.101], [3.19, 6.588, 5.799], [1.39, 9.305, 0.136], [13.789, 7.071, 3.202], [7.768, 6.701, 3.357], [8.725, 11.34, 5.419], [12.625, 5.214, 1.374], [7.879, 9.326, 9.272], [13.566, 12.084, 8.269], [5.135, 3.724, 5.118], [8.504, 7.856, 13.506], [3.776, 2.16, 3.191], [2.918, 4.928, 13.775], [7.619, 0.55, 12.245], [12.88, 13.438, 4.0], [6.835, 4.267, 0.651], [0.526, 4.235, 8.439], [13.662, 9.284, 10.916], [1.611, 7.249, 10.313], [11.979, 12.826, 13.436], [10.437, 3.917, 7.588], [5.14, 13.587, 5.578], [0.452, 5.653, 12.399], [4.749, 12.525, 9.642], [10.289, 10.112, 10.441], [0.835, 1.672, 0.917], [7.725, 2.844, 4.643], [9.038, 8.107, 6.913], [11.941, 3.489, 3.505], [4.611, 6.811, 12.452], [11.065, 8.762, 0.244], [9.843, 12.931, 7.582], [6.959, 6.217, 6.631], [2.064, 12.514, 6.872], [3.041, 8.384, 2.144], [11.32, 6.066, 10.979], [1.744, 5.026, 4.072], [11.206, 0.854, 9.964], [1.038, 2.068, 6.798], [3.434, 9.999, 9.84], [4.93, 9.645, 6.043], [6.341, 10.692, 2.769], [11.083, 7.474, 4.445], [7.981, 3.932, 10.865], [10.56, 9.7, 2.796], [1.072, 8.529, 6.493], [7.769, 0.867, 8.076], [4.237, 11.983, 13.453], [1.415, 13.64, 11.096], [3.988, 2.443, 12.893], [12.308, 1.375, 6.065], [5.803, 6.768, 9.115]]}}, "structure_relaxed_by_dft": {"cubic_cell_side_angstrom": 13.876, "positions_angstrom": {"As": [[11.942, 2.367, 11.571], [2.724, 2.521, 11.024], [11.675, 8.287, 9.27], [1.722, 12.325, 0.71], [6.276, 11.91, 7.088], [9.477, 5.459, 9.502], [9.039, 13.454, 3.729], [5.983, 0.996, 1.946], [8.988, 6.169, 1.767], [5.339, 6.026, 2.017], [5.203, 8.125, 0.666], [10.87, 0.419, 1.08]], "Si": [[2.884, 9.88, 7.358], [6.95, 0.672, 4.062], [4.882, 12.712, 1.997], [12.714, 1.305, 2.275], [13.518, 0.865, 12.637], [8.485, 1.405, 10.317]], "Te": [[2.675, 12.649, 3.178], [8.5, 12.094, 1.55], [12.688, 5.219, 7.241], [12.243, 9.675, 6.802], [4.006, 4.937, 8.979], [4.382, 2.105, 9.036], [10.2, 2.524, 13.518], [6.927, 11.9, 10.933], [3.418, 6.308, 5.177], [1.287, 9.693, 0.512], [0.339, 6.596, 2.053], [7.223, 7.058, 3.605], [8.7, 11.569, 5.507], [12.218, 4.821, 1.012], [7.775, 9.49, 8.872], [13.182, 11.943, 8.096], [5.287, 3.694, 5.289], [8.883, 8.162, 0.071], [4.076, 2.538, 2.923], [2.652, 4.971, 0.052], [6.978, 0.511, 12.161], [13.027, 13.343, 4.002], [7.115, 4.772, 0.53], [0.458, 3.425, 8.608], [13.714, 9.275, 10.557], [1.196, 6.988, 9.94], [12.248, 12.704, 13.473], [10.374, 3.865, 7.66], [5.04, 13.698, 5.538], [0.005, 5.303, 11.988], [4.554, 12.346, 9.438], [10.088, 10.079, 10.316], [0.846, 1.774, 0.8], [7.867, 2.932, 4.622], [9.265, 7.999, 6.566], [12.004, 3.386, 3.5], [3.859, 7.052, 12.593], [11.525, 8.917, 0.602], [9.94, 13.364, 7.291], [6.924, 6.203, 6.61], [1.882, 12.207, 7.003], [3.182, 8.863, 2.264], [11.232, 6.124, 11.443], [1.329, 4.864, 4.096], [10.804, 0.357, 10.271], [1.588, 2.109, 6.464], [3.395, 9.774, 9.87], [5.073, 9.73, 6.119], [6.385, 10.774, 2.728], [11.288, 7.135, 4.587], [7.938, 3.798, 10.792], [11.347, 9.599, 3.262], [1.417, 8.147, 6.282], [7.603, 0.948, 8.014], [4.102, 12.333, 13.503], [1.398, 0.125, 10.995], [4.291, 2.767, 13.104], [12.792, 1.321, 6.022], [6.12, 6.657, 9.383]]}}, "run_times": ["a learned potential's quench at 0.5 K/ps in LAMMPS, 4 melts to a run, 4 runs (400 atoms): 4,935 to 6,932 s each on 4 vCPUs (AMD EPYC, Intel Xeon).", "a learned potential's quench of 6 small cells in LAMMPS (77 atoms): 183 s on 4 vCPUs (AMD EPYC).", "r²SCAN-D3 relaxation, 6 runs (77 to 82 atoms): 195 to 509 s each on 16 vCPUs (AMD EPYC, Intel Xeon).", "r²SCAN-D3 single point, 6 runs (77 to 82 atoms): 10 to 20 s each on 16 vCPUs (AMD EPYC, Intel Xeon).", "HSE06 single point, 6 runs (77 to 82 atoms): 38 to 60 s each on 16 vCPUs (AMD EPYC, Intel Xeon)."]}